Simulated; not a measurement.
{"property": "local vibrational modes of a defect", "host": "monoclinic HfO₂", "formula": "HfO2", "defect": "N on a site of O", "symbol": "N_O", "charge": "+2", "space_group_of_the_host": "P2_1/c", "series": ["Local modes of an atom on a site of O in monoclinic HfO₂", "Local modes of N_O in monoclinic HfO₂, by charge", "Local modes of N_O(+2) across hosts"], "method": "Every value is calculated by DFT, and not measured, in the plane-wave PAW program VASP 6.6.1, and is in the meta-GGA r²SCAN unless it's under another method's name. The cell has 96 sites, on the lattice of r²SCAN in our DFT code, with one mean-value k-point, a cutoff of 500 eV and the PAW files Hf_sv_GW, N_GW_new and O_GW_new. Its charge has a uniform background, and its forces no correction for that. Each run began with a rough one in PBEsol, from neutral atoms, whose mismatch in charge can set off a BRMIX warning there. The form and spin that it starts from were the lowest at this charge in HSE06, in a search of many sites, shapes and spins in our DFT code, on an earlier build, in which this charge is stable for some Fermi levels. That leaves out states whose carrier spreads into the host's bands. Such a search misses a lower form in about 4% of cases. r²SCAN relaxed that start, and moved the light atom (N#1) by ±0.02 Å along three axes. The other force constants began as the perfect supercell's in r²SCAN, with guessed springs for new bonds. Those that a local mode needs were then calculated, by further moves along it, until at least 95% of it lay along calculated moves. That analysis is by our own code. To compare methods, the screened hybrid HSE06 and the GGAs PBEsol and RPBE were each set to relax the defect in that cell, and to move it there along the highest of those modes, up to three (only the highest of a degenerate set), allowing for a small change in their shape. All keep that one lattice. Each method's own would change its values. There is no dispersion term, spin–orbit coupling, temperature or zero-point expansion of the lattice.", "lab_check": "For modes of heavier atoms, r²SCAN passed a check against 45 measured lines in semiconductors, with none in an oxide. It found no mode for one. Its harmonic values of the rest were 2.0% off on average and 9% at worst, and its changes between defects in one host were 8% off, with the right sign in 269 of the 270 that were over 3%. HSE06 was about 2% off, and PBEsol and RPBE 3 to 4% too low. Over both H and heavier atoms, 45 isotope shifts were 4.6% off. Most of the measured lines were read in abstracts, reviews and tables, and no mode in a gap of the host's bands was among them.", "known_error": "In 95 defects in oxides, nitrides and other crystals with wide gaps, a cell of about twice this size changed local modes by 0.5% on average and 2.6% at most, but for one that relaxed otherwise. A 2×2×2 k-mesh changed those of about 120 defects by 0.2% on average and 3% at most. Harder PAW files at 950 eV changed 115 defects' modes by 0.5% on average and 7% at most. Moving every atom changed three defects' by at most 0.2%. A mode near a band's edge can count as local in one cell and not in another, and one can be missed if it's weakly localised, above all in a gap, or if it lies mostly on a displaced neighbour. Under 1,000 cm⁻¹ HSE06's values, which come from its forces, are now and then rough. ", "definitions": "A local mode here lies outside the perfect crystal's phonon bands (over 1% above their top, or in a gap and 2.5% clear of them), and has at least 30% of its kinetic energy on the light atoms and their neighbours. The defect's other atoms may have modes of their own, which are given apart, and only where they were calculated and lie over 2% above the bands. The point group is that of the atoms within about 3 Å of the defect, to 0.05 Å. Modes that it makes degenerate are given as one, at their mean, since the cell's shape and its k-points can split them, and can lower the point group too. Wavenumbers are harmonic unless they're called anharmonic, and are for each element's commonest isotope. Whether a mode shows in infrared absorption or Raman scattering isn't calculated. A light atom's force constants and own wavenumbers are with every other atom held, along its three principal axes, and aren't lines of a spectrum. Its quartiles are those of the wavenumbers among which its kinetic energy along that axis is shared once all atoms move. Inside the host's bands these are rough, since they rest mostly on the perfect crystal's force constants, and are no sharp lines. A small v is a vacancy.", "structure_in_r²SCAN": {"shape": "One N lies 0.91 Å from a 3-fold site of O, with 1 O at 1.40 Å and 2 Hf at 2.14 to 2.23 Å.", "point_group": "C1", "atoms_Å": {"N#1": "0.000 0.000 0.000", "O#2": "-0.161 -0.442 1.324", "Hf#3": "-1.333 -1.664 -0.221", "Hf#4": "1.835 1.156 -0.540"}, "largest_force_left_eV/Å": 0.008}, "electrons_in_r²SCAN": {"net_spin_μB": 1, "moments_in_the_atoms'_spheres_μB": {"N#1": 0.59, "O#2": 0.09}, "least_gap_within_one_spin_at_the_k_point_eV": 1.98, "energies_of_other_net_spins_above_it_unrelaxed_eV": {"3 μB": 4.12}}, "top_of_the_host's_phonon_bands_in_r²SCAN": "820 cm⁻¹, from the force constants of a perfect cell of 144 sites. Those lack the long-range field of the longest longitudinal optical waves, which may lie higher, or in a gap. Without that field a gap among the optical bands can also close, and a mode in it then isn't listed.", "local_modes": [{"r²SCAN_wavenumber_cm⁻¹": 966, "degeneracy": 1, "lies": "18% above the host's phonon bands", "motion": "It mainly stretches O#2–N#1.", "shares_of_its_kinetic_energy": {"N#1": 0.56, "O#2": 0.43}, "moves_for_a_longest_of_1": {"N#1": "0.23 0.43 -0.88", "O#2": "-0.07 -0.22 0.79"}, "changes_of_bonds_with_those_moves": {"N#1–O#2": 1.81, "N#1–Hf#3": 0.39, "N#1–Hf#4": -0.63}, "isotopes_in_r²SCAN": [{"change": "¹⁵N in place of ¹⁴N at N#1", "wavenumber_cm⁻¹": 949, "shift_cm⁻¹": -17.9}, {"change": "¹⁸O in place of ¹⁶O at O#2", "wavenumber_cm⁻¹": 943, "shift_cm⁻¹": -23.2}], "by_method_cm⁻¹": {"r²SCAN": 966, "HSE06": 1046, "PBEsol": 983, "RPBE": 950}, "methods'_range_as_%_of_their_mean": 9.7}], "light_atoms_in_r²SCAN": [{"atom": "N#1", "neighbours_Å": {"O#2": 1.405, "Hf#3": 2.144, "Hf#4": 2.235}, "principal_axes": [{"axis": "-0.39 -0.56 0.73", "force_constant_eV/Å²": 30.0, "own_wavenumber_cm⁻¹": 763, "quartiles_cm⁻¹": [320, 970, 970]}, {"axis": "0.68 0.37 0.64", "force_constant_eV/Å²": 17.5, "own_wavenumber_cm⁻¹": 582, "quartiles_cm⁻¹": [470, 630, 650]}, {"axis": "0.62 -0.75 -0.24", "force_constant_eV/Å²": 6.21, "own_wavenumber_cm⁻¹": 347, "quartiles_cm⁻¹": [300, 340, 370]}]}], "bonds_by_method_Å": {"N#1–O#2": {"r²SCAN": 1.405, "HSE06": 1.382, "PBEsol": 1.392, "RPBE": 1.409}}, "host_crystal": {"primitive_cell_Å": ["5.1136 0.0000 -0.0068", "0.0000 5.1816 0.0000", "-0.8647 0.0000 5.2237"], "supercell_matrices": {"96 sites": [[0, 0, -2], [2, 0, 1], [-1, -2, 0]]}}, "run_times": ["r²SCAN relaxation, force constants and local modes, in VASP, in the small cell (96 atoms): 2,964 s on 32 vCPUs (AMD EPYC).", "HSE06 relaxation and displacements, in VASP, in the small cell (96 atoms): 5,645 s on 32 vCPUs (AMD EPYC).", "PBEsol relaxation and displacements, in VASP, in the small cell (96 atoms): 1,225 s on 32 vCPUs (AMD EPYC).", "RPBE relaxation and displacements, in VASP, in the small cell (96 atoms): 1,157 s on 32 vCPUs (AMD EPYC).", "r²SCAN single point at another spin, in VASP, in the small cell (96 atoms): 194 s on 32 vCPUs (AMD EPYC)."]}